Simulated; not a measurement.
{"film": "amorphous InGaZnO₄ (cooled at 270 K/ps)", "defect": "one H in an oxygen vacancy", "series": "Single H atoms in oxygen vacancies in amorphous InGaZnO₄ (cooled at 270 K/ps), from site to site", "method": "Plane-wave PAW DFT in our DFT code, at the one k-point (¼, ¼, ¼) and at the film's own fixed lattice. r²SCAN found the structures, with the middle of a smooth cutoff at 330 eV in the searches and then at 540 eV. HSE06, DD-PBE0 and HISS are single points at those structures, at 510 eV. DD-PBE0 has 1/ε∞ = 0.279 of exact exchange, by the film's calculated ε∞, and HISS is a double range-separated hybrid. An even number of electrons was relaxed without spin, and then tested for a lower magnetic state in r²SCAN, but in the hybrids only at saddles with a narrow gap. \"HSE06, relaxed\" is no single point, but has each structure converged again in HSE06. At each charge DFT relaxed starting structures about the site, and for a full shell that stayed there a learned potential proposed more. The lowest form at the site was taken, which needn't be the lowest in the cell. Where hops were searched, it then settled, step by step, into any lower minimum that it reaches with its electrons kept, either over less than 0.2 eV or, if that minimum is no hop away, by a way no higher than its lowest hop. Values are for the settled form unless they say otherwise. Only forms with the H on metal were searched, and a hydroxyl beside trapped electrons may lie lower. Further electrons count as the defect's if a metal within 4.2 Å of the H has a good share of them, so their trap may be a new bond beside it. Some starts at −1 moved metals or an O by 1 to 3 Å to make room for one, and how fast such a form arises is unknown. The learned potential followed up only the first round of those starts, and only where that gave a new or lower form. A hop moves an O or H by over 1.5 Å to another site, or changes what an H is bonded to. It keeps any trapped electrons at every minimum and saddle on its way, and in r²SCAN has a barrier back of at least 0.15 eV. Its barrier is r²SCAN's highest saddle over the start, with no zero-point energy or correction for images. Where it has several, those within 0.1 eV of that one were tested too, and some lower ones, as where its prefactor is large. Its rate adds the waiting time over any of them that lengthens the wait by a quarter or more in some method. An untested one may still be the slowest. A rate is along that one way, and counts no time in any minimum but the start. A hop's end may fall further. A single hop may be undone, so these aren't the activation energies of diffusion. Climbing-image nudged elastic bands (NEBs) ran towards the likeliest neighbouring minima. A saddle was sought at each hump, and any that converged was relaxed down both sides, until saddles, or NEBs with no hump, joined the two ends, or a few rounds had run. The lowest hops found are given, with each sort of end in turn. Rates are from harmonic transition-state theory with quantum modes and no thermal expansion, times Skodje and Truhlar's tunnelling factor for a parabolic barrier. A prefactor is one saddle's rate divided by exp(−barrier/kT), so it includes the zero-point energy, which the barrier leaves out. Every method's rate has r²SCAN's prefactor, in which any other mode within 15 cm⁻¹ of zero counts as 15. The modes are the whole cell's, at the lower cutoff. Structures and charges are r²SCAN's. In, Ga and Zn count as bonded to O within 2.65, 2.35 and 2.5 Å, and to H within 2.45, 2.2 and 2.25. A bond to O is broken or made if it passes that by 0.15 Å on both sides. Coordinates are in Å from the O, the vacant site, the H or the middle of two H.", "film's_making": "The film is modelled by 8 cubic, periodic and stoichiometric cells of 168 atoms, with no surface and no hydrogen of their own. A learned potential cooled each from a melt, at 270 K/ps from 1,900 to 700 K, at no pressure. r²SCAN relaxed the cells to zero pressure, though a cube keeps a shear stress of about 1 GPa, and aged them: it put a vacancy (neutral, and +2) or a proton at each O, or a hydride beside each metal atom, relaxed, undid that and relaxed again, and kept any form that was over 0.04 eV lower with no O–O or metal–metal bond. A wider search can still find lower ones. A sputtered or ALD film isn't made so, and its structure may differ.", "known_errors": "At 34 sites r²SCAN's search was repeated with twice the effort and another seed. Of their 50 lowest barriers, 37 stayed within 0.05 eV. The rest moved by a median of 24%, and three several-fold, mostly as the defect began in another form. At the full cutoff and with opposite finite differences, 12 hops' r²SCAN prefactors moved by 0.08 of a decade (root mean square; 20%), but the harmonic approximation itself wasn't tested. Converged again in cells eight times as large, in r²SCAN at the lower cutoff, 61 barriers moved by 0.10 eV (root mean square; 12% of their mean), and most where the defect rearranges the film widely. Nine more had saddles whose filled level lay over r²SCAN's conduction edge or within 0.3 eV of it, and at least four of those ionised. Even with their electrons kept at the defect, the nine fell by 25% on average (17% in HSE06 at those structures), and two by over 75%. At the same structures, 31 r²SCAN barriers differed in VASP by 0.05 eV (root mean square; 6%). Against the RPA at the same structures, 36 barriers of defects with H were on average 12% lower in r²SCAN, and 7 to 8% in HSE06 and DD-PBE0, while HISS's scattered by 12%. For 24 of bare vacancies, the root mean square difference was 5% in HSE06 and DD-PBE0, 10% in r²SCAN and 14% in HISS.", "lab_check": "We found no measured barrier or rate that is known to be this defect's, so these values are unchecked. Models of films' anneals and transistors' drift that were built on like calculations have missed their tests against measurements.", "cell": {"atoms": "In24 Ga24 Zn24 O96", "side_Å": 12.87, "film's_density_g/cm³": 5.75}, "site": "cell 4, site 121 (InGaZn), an O that was chosen at random, apart from its cell's others, but its defect then led to a lower form of the cell, in which it needn't be a typical one", "charges": [{"charge": "+1", "start": {"vacant_O_site_in_the_perfect_film": {"its_metals_(and_how_many_O_each_has)": "Ga at 1.82 Å (5 O), Zn at 1.93 Å (4 O), In at 2.11 Å (6 O)", "Bader_charge_e": -1.29, "electron's_potential_energy_over_the_mean_at_O_eV": 0.49}, "hydrogen_is": "H on metal", "hydrogen": [{"nearest_O_Å": 2.543, "its_metals": "Zn at 1.80 Å (3 O), Ga at 1.84 Å (4 O), In at 2.13 Å (5 O)", "Bader_charge_e": -0.49}]}, "search": "36 relaxations at neighbouring places, 33 NEBs and 43 saddles", "hops": [{"hop": "from H on metal to a hydroxyl", "saddles_on_the_way": 1, "H_moves_Å": [2.78], "film's_change": {"furthest_move": "Zn by 0.78 Å", "move_over_0.5_Å": "1 Zn and 1 O", "bonds_broken": "1 In–O and 1 Zn–O", "bonds_made": "2 Ga–O and 2 Zn–O"}, "saddle": {"its_unstable_mode_moves_most": "H", "hydrogen": [{"nearest_O_Å": 1.508, "its_metals": "Zn at 1.83 Å (4 O), In at 2.16 Å (5 O)", "Bader_charge_e": -0.13}], "atoms_within_3.5_Å_of_the_moving_H_xyz": "H 0.00 0.00 0.00; O -1.12 0.81 0.61; Zn 1.58 0.92 -0.02; In 0.45 -0.94 -1.89; Ga 1.20 -1.56 1.59; O -0.60 -1.72 1.86; O 1.85 0.23 1.91; O -1.38 0.16 -2.35; O 0.66 2.63 -0.61; Ga -1.49 -2.59 0.44; In -2.85 0.64 -0.89; O 2.07 0.44 -2.20; In -2.22 -0.17 2.09; O -1.05 -2.55 -1.38; In -0.96 2.96 0.74; O -2.95 -1.51 0.60", "imaginary_wavenumber_cm⁻¹": 1258}, "end": {"hydrogen_is": "a hydroxyl", "hydrogen": [{"nearest_O_Å": 0.996, "next_O_Å": 1.69, "between_those_O_Å": 2.66, "nearest_O's_metals": "In at 2.09 Å (6 O), In at 2.11 Å (6 O)", "Bader_charge_e": 0.61}], "trapped_electrons": {"of_the_highest_filled_level": "Ga with 3 O has 20% (and gains 0.73 e), Zn with 4 O has 10% (and gains 0.21 e), In with 5 O has 9% (and gains 0.27 e)", "closest_of_those_metals": "Ga–Zn at 2.70 Å, against 2.79 in the perfect film"}}, "end_over_the_start_eV": {"r²SCAN": -0.16, "HSE06": -0.18, "DD-PBE0": -0.14, "HISS": 0.01, "HSE06, relaxed": -0.17}, "barrier_eV": {"r²SCAN": 1.19, "HSE06": 1.26, "DD-PBE0": 1.32, "HISS": 1.53, "HSE06, relaxed": 1.26}, "barrier's_range_across_methods": {"eV": 0.35, "percent_of_their_mean": 26}, "zero-point_change_eV": -0.08, "rates": {"100 °C": {"prefactor_THz": 510.0, "log10_of_the_rate_per_second": {"r²SCAN": -1.3, "HSE06": -2.4, "DD-PBE0": -3.1, "HISS": -6.0, "HSE06, relaxed": -2.4}, "range_in_decades": 4.7, "H's_rate_over_D's": 3.6}, "250 °C": {"prefactor_THz": 180.0, "log10_of_the_rate_per_second": {"r²SCAN": 2.8, "HSE06": 2.1, "DD-PBE0": 1.5, "HISS": -0.5, "HSE06, relaxed": 2.1}, "range_in_decades": 3.3, "H's_rate_over_D's": 2.1}, "400 °C": {"prefactor_THz": 120.0, "log10_of_the_rate_per_second": {"r²SCAN": 5.2, "HSE06": 4.6, "DD-PBE0": 4.2, "HISS": 2.6, "HSE06, relaxed": 4.6}, "range_in_decades": 2.6, "H's_rate_over_D's": 1.8}}}, {"hop": "from H on metal to a hydroxyl", "saddles_on_the_way": 1, "H_moves_Å": [2.86], "film's_change": {"furthest_move": "Ga by 0.86 Å", "move_over_0.5_Å": "1 Ga, 1 Zn, 1 In and 2 O", "bonds_broken": "1 In–O, 1 Ga–O and 2 Zn–O", "bonds_made": "1 Ga–O and 2 Zn–O"}, "saddle": {"its_unstable_mode_moves_most": "H", "hydrogen": [{"nearest_O_Å": 1.408, "next_O_Å": 2.62, "between_those_O_Å": 2.83, "nearest_O's_metals": "Ga at 1.85 Å (4 O), Zn at 1.92 Å (4 O), Zn at 2.30 Å (6 O)", "its_metals": "Ga at 1.70 Å (3 O)", "Bader_charge_e": 0.01}], "atoms_within_3.5_Å_of_the_moving_H_xyz": "H 0.00 0.00 0.00; O 0.39 -1.32 0.28; Ga -0.35 1.25 1.11; Ga 1.99 -1.10 -0.64; O 0.64 0.40 2.51; Zn -1.21 -2.36 0.45; O -2.11 0.82 1.60; Ga -2.88 -0.07 0.11; O 0.01 -0.46 -2.87; In -1.00 1.34 -2.47; O -2.43 -0.10 -1.76; O 2.44 0.19 -1.85; Zn 1.63 -1.60 2.20; O 0.21 3.01 1.58; O 3.15 -1.12 0.82", "imaginary_wavenumber_cm⁻¹": 1208}, "end": {"hydrogen_is": "a hydroxyl", "hydrogen": [{"nearest_O_Å": 1.034, "next_O_Å": 1.49, "between_those_O_Å": 2.52, "nearest_O's_metals": "Ga at 1.90 Å (4 O), Zn at 1.96 Å (4 O), Zn at 2.41 Å (5 O)", "Bader_charge_e": 0.63}], "trapped_electrons": {"of_the_highest_filled_level": "Ga with 3 O has 17% (and gains 0.69 e), In with 4 O has 13% (and gains 0.44 e)", "closest_of_those_metals": "Ga–In at 2.89 Å, against 3.71 in the perfect film"}}, "end_over_the_start_eV": {"r²SCAN": 0.34, "HSE06": 0.31, "DD-PBE0": 0.35, "HISS": 0.5, "HSE06, relaxed": 0.32}, "barrier_eV": {"r²SCAN": 1.38, "HSE06": 1.52, "DD-PBE0": 1.58, "HISS": 1.81, "HSE06, relaxed": 1.53}, "barrier's_range_across_methods": {"eV": 0.44, "percent_of_their_mean": 28}, "zero-point_change_eV": -0.06, "rates": {"100 °C": {"prefactor_THz": 59.0, "log10_of_the_rate_per_second": {"r²SCAN": -4.8, "HSE06": -6.8, "DD-PBE0": -7.6, "HISS": -10.7, "HSE06, relaxed": -6.9}, "range_in_decades": 5.9, "H's_rate_over_D's": 2.9}, "250 °C": {"prefactor_THz": 24.0, "log10_of_the_rate_per_second": {"r²SCAN": 0.1, "HSE06": -1.3, "DD-PBE0": -1.8, "HISS": -4.1, "HSE06, relaxed": -1.4}, "range_in_decades": 4.2, "H's_rate_over_D's": 1.9}, "400 °C": {"prefactor_THz": 18.0, "log10_of_the_rate_per_second": {"r²SCAN": 2.9, "HSE06": 1.8, "DD-PBE0": 1.4, "HISS": -0.3, "HSE06, relaxed": 1.8}, "range_in_decades": 3.3, "H's_rate_over_D's": 1.6}}}, {"hop": "from H on metal to a hydroxyl", "saddles_on_the_way": 1, "H_moves_Å": [2.51], "film's_change": {"furthest_move": "Zn by 0.60 Å", "move_over_0.5_Å": "1 Zn and 1 O", "bonds_broken": "1 Zn–O", "bonds_made": "2 Ga–O"}, "saddle": {"its_unstable_mode_moves_most": "H", "hydrogen": [{"nearest_O_Å": 1.424, "next_O_Å": 2.65, "between_those_O_Å": 2.94, "nearest_O's_metals": "Ga at 1.87 Å (4 O), Zn at 1.96 Å (3 O), In at 2.28 Å (5 O)", "its_metals": "Zn at 1.71 Å (3 O), In at 1.96 Å (5 O)", "Bader_charge_e": -0.02}], "atoms_within_3.5_Å_of_the_moving_H_xyz": "H 0.00 0.00 0.00; O 0.58 0.13 -1.29; Zn -0.93 0.47 1.35; In -1.18 -1.26 -0.92; Zn 2.39 0.41 -0.59; O 2.00 1.48 0.90; O -1.06 2.37 0.56; Ga 0.06 1.28 -2.67; O 0.08 0.02 3.14; O -2.94 0.04 -1.14; In 0.86 3.10 0.19; O -0.16 -3.07 -1.28; O 2.27 -2.45 -0.25; Ga -0.37 -1.84 2.80; O -2.77 0.73 1.90; O 0.75 2.80 -1.86", "imaginary_wavenumber_cm⁻¹": 1162}, "end": {"hydrogen_is": "a hydroxyl", "hydrogen": [{"nearest_O_Å": 0.97, "next_O_Å": 2.19, "between_those_O_Å": 2.77, "nearest_O's_metals": "Ga at 1.98 Å (5 O), Zn at 2.07 Å (3 O), In at 2.35 Å (5 O)", "Bader_charge_e": 0.55}], "trapped_electrons": {"of_the_highest_filled_level": "In with 5 O has 16% (and gains 0.53 e), Zn with 3 O has 15% (and gains 0.44 e), Ga with 4 O has 8% (and gains 0.26 e)", "closest_of_those_metals": "Zn–Ga at 2.60 Å, against 2.79 in the perfect film"}}, "end_over_the_start_eV": {"r²SCAN": 0.31, "HSE06": 0.3, "DD-PBE0": 0.34, "HISS": 0.47}, "barrier_eV": {"r²SCAN": 1.47, "HSE06": 1.53, "DD-PBE0": 1.57, "HISS": 1.7, "HSE06, relaxed": 1.52}, "barrier's_range_across_methods": {"eV": 0.23, "percent_of_their_mean": 15}, "zero-point_change_eV": -0.04, "rates": {"100 °C": {"prefactor_THz": 54.0, "log10_of_the_rate_per_second": {"r²SCAN": -6.1, "HSE06": -7.0, "DD-PBE0": -7.5, "HISS": -9.2, "HSE06, relaxed": -6.8}, "range_in_decades": 3.1, "H's_rate_over_D's": 2.8}, "250 °C": {"prefactor_THz": 27.0, "log10_of_the_rate_per_second": {"r²SCAN": -0.7, "HSE06": -1.4, "DD-PBE0": -1.7, "HISS": -2.9, "HSE06, relaxed": -1.2}, "range_in_decades": 2.2, "H's_rate_over_D's": 1.9}, "400 °C": {"prefactor_THz": 21.0, "log10_of_the_rate_per_second": {"r²SCAN": 2.3, "HSE06": 1.8, "DD-PBE0": 1.5, "HISS": 0.6, "HSE06, relaxed": 1.9}, "range_in_decades": 1.7, "H's_rate_over_D's": 1.6}}, "notes": ["At the end, relaxing in HSE06 led to another structure, with a move of 1.0 Å, so that has no value."]}]}], "note_on_the_runs": "A run of rough relaxations has up to four, with the time of all and the steps of the longest.", "run_times": ["rough r²SCAN relaxations of a search, in our DFT code, 39 runs (168 atoms): 262 to 654 s each on 8 vCPUs (AMD EPYC, Intel Xeon).", "rough r²SCAN bands, with their saddles and descents, in our DFT code, 73 runs (168 atoms): 128 to 2,520 s each on 8 vCPUs (AMD EPYC).", "r²SCAN saddle search and single point, in our DFT code, 3 runs (168 atoms): 236 to 343 s each on 8 vCPUs (AMD EPYC).", "single points in HSE06, DD-PBE0, HISS, with the search for lower states, in our DFT code, 6 runs (168 atoms): 38 to 52 s each on one H200.", "HSE06 saddle search and single point, in our DFT code, 3 runs (168 atoms): 27 to 33 s each on one H200.", "r²SCAN relaxation and single point, in our DFT code, 3 runs (168 atoms): 332 to 372 s each on 8 vCPUs (AMD EPYC).", "HSE06 relaxation and single point, in our DFT code, 3 runs (168 atoms): 23 to 32 s each on one H200.", "the whole cell's rough r²SCAN force constants, by finite differences, in our DFT code, 4 runs (168 atoms): 165 to 178 s each on one H200."]}